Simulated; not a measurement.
{"material": "Fm-3m ThSe(100) on Pm-3m ScF₃(100)", "family": "metals on semiconductors and insulators", "design": {"substrate": "ScF3", "film": "ThSe", "fit": 1}, "method": "One abrupt interface between two stoichiometric slabs in vacuum, at 0 K, with the film strained to the substrate. Indices are on the axes of each space group's standard setting. Each crystal was relaxed beforehand in r²SCAN+rVV10 in VASP. The learned potential PET-MAD ranked its faces and endings, and with D3 chose the arrangement, and but for magnetic metals and some other magnets set the film's thinning and inner displacements and each slab's far face, which DFT holds as they are. r²SCAN+rVV10 in our DFT code (PAW, 480 eV, dipole correction) relaxed up to 6 Å on each side of the interface, and the same atoms of each slab alone, for up to three pairs of endings. The values are those of the pair with the highest work of separation less the cost of its two cuts, which is the potential's less what the bare slabs gain in DFT. Band edges are those of the unstrained bulk crystals in HSE06, plus any spin–orbit shift from r²SCAN in VASP, lined up by the atoms' potentials in each slab's middle, and followed to the interface along any field there.", "check_against_measurements": {"summary": "The barriers were compared with published measurements on 249 pairs, whatever face was measured and with a pair's two barriers related by its measured gap, and were 0.45 eV off for electrons and 0.53 for holes (root mean square), with the largest misses on wide gaps. Their differences between two substrates under one metal beat predicting none, though for electrons only narrowly without the gaps of over 5 eV, but those between two metals on one substrate didn't: they were 0.44 eV off against 0.38, though 70% of those measured at 0.2 eV or more had the right sign. The works were compared with those of 62 pairs, mostly from liquid drops on ceramics or glass and then raised by 28% (the median by which the solid metals' calculated surface energies exceed their liquids' measured surface tensions), and were 0.76 J/m² too high on average, most of all on nitrides, SiC and diamond, and their differences were worse than predicting none (1.04 against 0.54 J/m²). The dipole is unchecked. Where two metals' barriers were calculated to differ by 0.65 eV or more, the measured difference was typically a third of that, so a ranking of metals is the calculation's, and may not hold in real contacts. The 25 electron barriers that were calculated at 0.6 eV or less, with 1.5 eV or more for holes, were 0.5 eV too low on average. About a fifth of the library was added after this comparison: most of its magnets, ordered alloys and semimetals, every crystal of over 24 atoms, and those with Pr, Nd or a noble gas. Eleven electron barriers with those metals, seven of them Cr's, were then 0.77 eV off, or 0.43 without Cr on BN, which was 2.2 eV too low. Three more were stopped unfinished.", "properties": {"electron barrier": {"bar": "missed, with an error in a change of substrate of 0.63 eV, against a bar of 0.40 and 1.31 for predicting no change", "least_change_taken_as_resolved": "0.65 eV"}, "hole barrier": {"bar": "missed, with an error in a change of substrate of 0.80 eV, against a bar of 0.40 and 1.71 for predicting no change", "least_change_taken_as_resolved": "0.8 eV"}}, "failed": {"a barrier's change between two metals on one substrate": "an error of 0.44 eV, against a bar of 0.40 and 0.38 for predicting no change", "work of separation": "an error in a change of 1.04 J/m², against a bar of 0.45 and 0.54 for predicting no change"}}, "known_limit": "Against measurements of liquid metals on crystals with a gap, this method's works of separation did worse than predicting no change. They are those of ideal, clean faces, and can be many times the measured ones, above all on diamond, SiC and nitrides.", "warnings": ["Nothing tests how far the two crystals would react in time, or whether this interface could be grown. Other faces, endings or oxygen contents can give very different values."], "caution": "Some of these results are doubtful; see the notes after them.", "substrate": {"formula": "ScF3", "space_group": "Pm-3m", "lattice_lengths_A": [4.032, 4.032, 4.032], "face": "(100)", "cells_in_the_ending": 2, "outer_planes_before_relaxing": "F, Sc₂F₄ at 2.0 Å", "on_the_relaxed_bare_face": "each element's outermost atom lies at a depth of 0.0 Å for F and 1.8 Å for Sc", "hse06_gap_eV": 8.79, "r2scan_rvv10_gap_without_spin_orbit_coupling_eV": 6.98, "spin_orbit_coupling_included": false, "bare_ionisation_energy_eV": 11.94, "bare_electron_affinity_eV": 3.15}, "film": {"formula": "ThSe", "space_group": "Fm-3m", "lattice_lengths_A": [5.926, 5.926, 5.926], "face": "(100)", "cells_in_the_ending": 1, "outer_planes_before_relaxing": "ThSe, ThSe at 3.0 Å", "on_the_relaxed_bare_face": "each element's outermost atom lies at a depth of 0.0 Å for Se and 0.8 Å for Th", "note": "The lattice lengths are the unstrained crystal's, and the bare levels the strained film's.", "bare_work_function_eV": 2.99}, "fit": "2 cells of ThSe(100) on 2 of ScF₃(100), with [010] along [011], in 32.5 Å² and 56 atoms; the film is strained by −3.8% and −3.8% in the plane and +1.7% along its normal", "values": {"electron_barrier_eV": 1.2, "hole_barrier_eV": 7.6, "work_of_separation_J_per_m2": 0.7, "shortest_distance_across_A": 2.32, "interface_dipole_eV": -1.35}, "standard_errors": {}, "definitions": {"electron_barrier_eV": "The substrate's conduction edge less the Fermi level.", "hole_barrier_eV": "The Fermi level less the substrate's valence edge.", "work_of_separation_J_per_m2": "The energy to part the interface into two relaxed slabs, with the film still strained.", "shortest_distance_across_A": "The shortest distance between an atom of the substrate and one of the film.", "interface_dipole_eV": "How far joining raises the film's levels against the substrate's, from where a common vacuum level puts them."}, "search": ["the learned potential PET-MAD, with D3's dispersion, relaxed 32 placings, and has a work of separation of 0.81 J/m² for this one", "ScF₃(100) is made neutral by a partly filled outer plane, and ends, before relaxing and in 2 cells of its face, in F, Sc₂F₄ at 2.0 Å", "ThSe ends, before relaxing and in one cell of its face, in ThSe, ThSe at 3.0 Å"], "other_endings": [], "bonding": "shortest distance across 2.32 Å (Th–F, the film's atom first); contacts within 1.17 times their covalent radii and 0.7 Å of both atoms' shortest: Th–F 3.1 per nm² at 2.32 Å, Th–Sc 3.1 per nm² at 4.25 Å", "structure": {"cell_A": [[4.032, 4.032, 0.0], [-4.032, 4.032, 0.0], [0.0, 0.0, 46.08]], "symbols": "F Sc F F Sc F F F F Sc F F Sc F F F F Sc F F Sc F F F F Sc F F Sc F F F F Sc F F Sc F F F Th Se Th Se Th Se Th Se Th Se Th Se Th Se Th Se", "substrate_atoms": 40, "positions_from_the_learned_potential_A": [[0.01, 0.03, 6.95], [-0.0, 8.06, 8.78], [1.97, 4.04, 8.86], [-0.02, 6.0, 8.86], [-0.0, 4.03, 9.08], [-1.97, 4.02, 8.88], [0.01, 2.06, 8.88], [4.03, 4.03, 10.97], [0.0, 4.04, 11.0], [0.0, 0.0, 13.0], [2.02, 4.03, 13.0], [-0.0, 6.05, 13.0], [0.0, 4.03, 13.0], [-2.02, 4.03, 13.0], [0.0, 2.02, 13.0], [0.0, 0.0, 15.01], [0.0, 4.03, 15.01], [0.0, 0.0, 17.03], [2.02, 4.03, 17.03], [-0.0, 6.05, 17.03], [0.0, 4.03, 17.03], [-2.02, 4.03, 17.03], [0.0, 2.02, 17.03], [0.0, 0.0, 19.04], [0.0, 4.03, 19.04], [0.0, 0.0, 21.06], [2.02, 4.03, 21.06], [-0.0, 6.05, 21.06], [0.0, 4.03, 21.06], [-2.02, 4.03, 21.06], [0.0, 2.02, 21.06], [-0.0, 0.01, 23.09], [0.01, 4.03, 23.21], [-4.01, 4.04, 24.98], [2.07, 4.04, 25.3], [0.01, 6.09, 25.3], [0.02, 4.03, 25.24], [-2.04, 4.03, 25.3], [0.02, 1.98, 25.3], [0.01, 4.04, 27.23], [-2.0, 2.03, 38.35], [0.01, 0.02, 39.13], [0.02, 0.02, 35.95], [-1.99, 2.04, 35.39], [-1.99, 2.03, 32.23], [-4.0, 4.05, 32.92], [-4.02, 4.04, 29.96], [-2.0, 2.02, 29.13], [2.03, 2.03, 38.35], [0.01, 4.05, 39.13], [0.02, 4.05, 35.95], [-1.99, 6.07, 35.39], [-1.99, 6.07, 32.24], [0.03, 4.05, 32.81], [0.01, 4.03, 29.67], [-2.0, 6.05, 29.13]], "relaxed_positions_A": [[0.01, 0.03, 6.95], [-0.0, 8.06, 8.78], [1.97, 4.04, 8.86], [-0.02, 6.0, 8.86], [-0.0, 4.03, 9.08], [-1.97, 4.02, 8.88], [0.01, 2.06, 8.88], [4.03, 4.03, 10.97], [0.0, 4.04, 11.0], [0.0, 0.0, 13.0], [2.02, 4.03, 13.0], [0.0, 6.05, 13.0], [0.0, 4.03, 13.0], [-2.02, 4.03, 13.0], [0.0, 2.02, 13.0], [0.0, 0.0, 15.01], [0.0, 4.03, 15.01], [0.0, 0.0, 17.03], [2.02, 4.03, 17.03], [0.0, 6.05, 17.03], [0.0, 4.03, 17.03], [-2.02, 4.03, 17.03], [0.0, 2.02, 17.03], [0.0, 0.0, 19.04], [0.0, 4.03, 19.04], [0.0, 0.0, 21.06], [2.02, 4.03, 21.06], [0.0, 6.05, 21.06], [0.0, 4.03, 21.06], [-2.02, 4.03, 21.06], [0.0, 2.02, 21.06], [0.0, 0.0, 23.07], [0.0, 4.03, 23.07], [-4.03, 4.03, 25.08], [2.03, 4.04, 25.11], [0.0, 6.06, 25.11], [0.01, 4.03, 25.09], [-2.02, 4.03, 25.11], [0.01, 2.01, 25.11], [0.01, 4.04, 27.04], [-2.01, 2.01, 37.93], [0.0, -0.0, 38.71], [0.01, 0.01, 35.53], [-2.0, 2.02, 34.97], [-2.0, 2.02, 31.87], [-4.02, 4.04, 32.48], [-4.02, 4.04, 29.34], [-2.01, 2.02, 28.66], [2.02, 2.01, 37.93], [0.0, 4.03, 38.71], [0.01, 4.04, 35.53], [-2.0, 6.05, 34.97], [-2.0, 6.05, 31.87], [0.01, 4.04, 32.46], [0.01, 4.04, 29.36], [-2.01, 6.05, 28.66]], "largest_force_eV_per_A": 0.046}, "notes_on_the_results": {"warnings": ["ScF₃'s bare levels, and so the dipole, are those of its partly filled plane, and may be far from a real surface's. So may the line-up, where the crystals hardly bond."]}, "run_times": ["structure search with the learned potential PET-MAD and D3 (56 atoms): 83 s on 16 vCPUs (Intel Xeon).", "r²SCAN+rVV10 potentials and edges of a bulk crystal in our DFT code (4 atoms): 6 s on 16 vCPUs (AMD EPYC).", "HSE06 band edges of a bulk crystal in our DFT code (4 atoms): 5 s on 16 vCPUs (AMD EPYC).", "r²SCAN+rVV10 relaxation of a slab in our DFT code, 3 runs (16 to 56 atoms): 68 to 306 s each on 16 vCPUs (Intel Xeon).", "r²SCAN+rVV10 single point of a slab in our DFT code, 3 runs (16 to 56 atoms): 41 to 112 s each on 16 vCPUs (Intel Xeon)."]}